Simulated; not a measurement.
{"property": "how strain changes a point defect's energies", "host": "bixbyite In2O3", "formula": "In2O3", "defect": "N on a site of O paired with a vacancy of In", "symbol": "N_O–v_In", "method": "Plane-wave PAW DFT, in a supercell of 160 sites with one k-point away from Γ, Gaussian smearing of 0.01 eV and no symmetry, at 0 K and without vibrations, dispersion or spin–orbit coupling. Each charge starts from its own lowest site, structure and spin, which a search of many sites, rebonded shapes and random moves had found in r²SCAN and HSE06, without strain and with an older build. HSE06 relaxed the atoms to 0.005 eV/Å without strain, and to 0.01 at each strain of the series. DD-r²SCAN and r²SCAN each moved the atoms again, without strain. Each method has its own lattice and elastic constants, and its cutoff's middle is 510 eV in HSE06, 570 eV in DD-r²SCAN and 570 eV in r²SCAN. DD-r²SCAN is a dielectric-dependent global hybrid on r²SCAN, whose 23.2% of exact exchange is the inverse of r²SCAN's optical permittivity. Each relaxed cell was searched for lower electronic states, with an open shell's net spin held. A strained one starts from the unstrained structure and magnetic order, so another form may come lower under strain. Dipoles come from the stress less the perfect supercell's, averaged over the defect's own symmetry. Charged formation energies have Kumagai and Oba's correction, with r²SCAN's static permittivity and its slope in the strain. Their dipoles take the band edge's own slope, in place of the program's estimated offset.", "known_error": "Against measurements, and as a share of their mean size, HSE06 missed the volumes of 12 dopants in Si, Ge, GaAs and diamond by 20% on average, the pressure shifts of 16 levels in Si, Ge, GaAs and InP by 19%, and the traceless dipoles of 6 defects in Si and diamond by 26%, with every clear sign right. Most of those levels' shifts are largely the band's own. No other host was checked, and so no oxide or nitride.", "definitions": "Strain and stress are positive in tension. The conventional cell's a lies along x and its b in the plane of x and y, and tensors are listed as xx, yy, zz, yz, xz and xy. The elastic dipole is minus the formation energy's slope in the strain, with the atoms' chemical potentials fixed. The relaxation volume is that energy's slope in the pressure, where 1 Å³ is 6.24 meV/GPa. It's the crystal's change of volume at a fixed number of sites. An atom's listed neighbours are only its nearest, and may leave out bonds that are over about a tenth longer. So these volumes and the series leave out the new site that a vacancy's atom may take elsewhere, which its formation volume and enthalpy would include. A charged defect's values depend on where its electrons go, and have the Fermi level tied to the valence band's top unless they name the conduction band. Where a strain splits either edge, dipoles and slopes take its mean, while the series takes the highest valence state and the lowest conduction one. Under biaxial strain the crystal is a film on the named plane with a free face, and under uniaxial stress a bar along the named direction with free sides, both by linear elasticity. Slopes are for the printed orientation under each equivalent plane or direction. The series takes at each sign the one that lowers the energy most, as if the defect could turn. Each charge is oriented and turned by itself, so the difference of two charges' printed slopes needn't be a level's. The values hold only for the printed form and its copies under the host's symmetry. Any form on an unlike site or along an unlike bond wasn't strained, though it can lie close in energy and have slopes of the other sign.", "notes": ["All the methods share a supercell and k-point that needn't have the host's symmetry. Where an unpaired electron has nearly equal orbitals to choose from, that can pick one or turn the dipole.", "In HSE06 the correction for the charge's images gives +6 Å³ of the relaxation volume of the charge +4, which is less sure for that."], "host_crystal": {"space_group": "Ia-3", "a_b_c_Å": {"HSE06": [10.139, 10.139, 10.139], "DD-r²SCAN": [10.079, 10.079, 10.079], "r²SCAN": [10.157, 10.157, 10.157]}, "volume_per_atom_Å3": {"HSE06": 13.03, "DD-r²SCAN": 12.8, "r²SCAN": 13.1}, "bulk_modulus_GPa": {"HSE06": 171, "DD-r²SCAN": 186, "r²SCAN": 169}, "elastic_constants_in_HSE06_GPa": {"C11": 260, "C12": 127, "C44": 67}, "band_gap_eV": {"HSE06": 2.64, "DD-r²SCAN": 3.67, "r²SCAN": 1.67}, "gap_under_pressure_meV_per_GPa": {"HSE06": 37.1, "DD-r²SCAN": 35.6, "r²SCAN": 33.7}, "dipole_to_add_per_unit_charge_for_the_conduction_band_in_HSE06_eV": [6.3, 6.3, 6.3, 0.0, 0.0, 0.0]}, "states": [{"charge": 4, "net_spin_μB": 0, "structure_in_HSE06": {"point_group_within_0.1_Å": "1", "in_words": "One N lies between the sites, with 3 O at 1.22 to 1.28 Å. A site of In, which in the perfect crystal has 6 neighbours at a mean 2.19 Å, is empty, with 2 O at 1.48 to 1.51 Å, 1 O at 1.92 Å and 2 O at 2.28 to 2.35 Å from its middle. A site of O, which in the perfect crystal has 4 neighbours at a mean 2.18 Å, is empty, with 3 In at 2.35 to 2.41 Å from its middle. The host's other largest moves are O by 0.90 Å, O by 0.71 Å, O by 0.63 Å and In by 0.32 Å.", "nearest_atoms_Å": ["N -0.40 -0.44 -1.01", "O -0.66 0.75 -0.98", "O 0.68 -0.89 -0.64", "O -1.26 -1.23 -1.52", "O -1.75 0.95 1.48", "O -1.44 -2.04 1.39", "In 2.38 2.33 -0.06", "In -0.34 2.26 2.27", "In 2.42 -0.10 2.70", "In -0.11 -3.13 -2.32"]}, "Bader_charges_and_volumes_in_HSE06": "N +0.98 e and 5.2 Å³; the perfect host's In +1.97 e and 12.1 Å³; the perfect host's O -1.32 e and 13.6 Å³", "elastic_dipole_eV": {"HSE06": [12.7, 16.7, 13.7, -3.7, -2.9, -1.8], "DD-r²SCAN": [12.0, 16.6, 13.2, -3.8, -2.6, -1.8], "r²SCAN": [12.0, 16.3, 13.0, -3.3, -2.4, -1.7]}, "relaxation_volume_Å3": {"HSE06": 13.4, "DD-r²SCAN": 12.0, "r²SCAN": 13.1}, "relaxation_volume_with_the_Fermi_level_at_the_conduction_band_Å3": {"HSE06": 37.2, "DD-r²SCAN": 34.8, "r²SCAN": 34.7}, "slopes_of_the_formation_energy": {"meV_per_%_of_biaxial_strain": {"(0 0 1)": {"HSE06": -160, "DD-r²SCAN": -153, "r²SCAN": -154}, "(0 1 0)": {"HSE06": -101, "DD-r²SCAN": -84, "r²SCAN": -87}, "(1 0 0)": {"HSE06": -180, "DD-r²SCAN": -177, "r²SCAN": -173}}, "meV_per_%_of_strain_under_uniaxial_stress": {"[1 1 0]": {"HSE06": -30, "DD-r²SCAN": -29, "r²SCAN": -30}, "[1 -1 0]": {"HSE06": -78, "DD-r²SCAN": -76, "r²SCAN": -75}, "[1 0 -1]": {"HSE06": -72, "DD-r²SCAN": -63, "r²SCAN": -62}, "[1 0 1]": {"HSE06": 4, "DD-r²SCAN": 5, "r²SCAN": 2}, "[0 1 -1]": {"HSE06": -111, "DD-r²SCAN": -111, "r²SCAN": -103}, "[0 1 1]": {"HSE06": -11, "DD-r²SCAN": -11, "r²SCAN": -15}}}}, {"charge": 2, "net_spin_μB": 0, "structure_in_HSE06": {"point_group_within_0.1_Å": "1", "in_words": "One N lies between the sites, with 2 O at 1.24 to 1.25 Å. A site of In, which in the perfect crystal has 6 neighbours at a mean 2.19 Å, is empty, with 2 O at 1.80 to 1.82 Å and 3 O at 2.30 to 2.41 Å from its middle. A site of O, which in the perfect crystal has 4 neighbours at a mean 2.18 Å, is empty, with 3 In at 2.30 to 2.38 Å from its middle. The host's other largest moves are O by 0.44 Å and O by 0.44 Å.", "nearest_atoms_Å": ["N 0.34 -0.21 0.94", "O 1.47 0.07 1.37", "O -0.15 -1.26 1.41", "In -1.99 2.43 0.36", "O -0.70 -2.00 -1.32", "O 1.88 0.99 -1.33", "In 0.42 1.98 -2.35", "In -1.93 -0.74 -2.41", "O 2.33 -2.00 -0.97"]}, "Bader_charges_and_volumes_in_HSE06": "N +0.62 e and 10.9 Å³", "elastic_dipole_eV": {"HSE06": [4.2, 4.9, 5.2, 1.3, 0.6, -1.3], "DD-r²SCAN": [3.7, 4.3, 4.7, 0.9, 0.8, -1.5], "r²SCAN": [3.6, 4.1, 4.6, 0.9, 0.7, -1.3]}, "relaxation_volume_Å3": {"HSE06": 4.5, "DD-r²SCAN": 3.6, "r²SCAN": 3.9}, "relaxation_volume_with_the_Fermi_level_at_the_conduction_band_Å3": {"HSE06": 16.4, "DD-r²SCAN": 15.0, "r²SCAN": 14.7}, "slopes_of_the_formation_energy": {"meV_per_%_of_biaxial_strain": {"(0 0 1)": {"HSE06": -40, "DD-r²SCAN": -33, "r²SCAN": -31}, "(0 1 0)": {"HSE06": -47, "DD-r²SCAN": -41, "r²SCAN": -41}, "(1 0 0)": {"HSE06": -60, "DD-r²SCAN": -52, "r²SCAN": -51}}, "meV_per_%_of_strain_under_uniaxial_stress": {"[1 1 0]": {"HSE06": 4, "DD-r²SCAN": 8, "r²SCAN": 6}, "[1 -1 0]": {"HSE06": -31, "DD-r²SCAN": -31, "r²SCAN": -27}, "[1 0 -1]": {"HSE06": -8, "DD-r²SCAN": -3, "r²SCAN": -5}, "[1 0 1]": {"HSE06": -24, "DD-r²SCAN": -25, "r²SCAN": -22}, "[0 1 -1]": {"HSE06": -3, "DD-r²SCAN": -6, "r²SCAN": -6}, "[0 1 1]": {"HSE06": -37, "DD-r²SCAN": -29, "r²SCAN": -29}}}}, {"charge": 0, "net_spin_μB": 2, "structure_in_HSE06": {"point_group_within_0.04_Å": "1", "in_words": "One N has 1 O at 1.23 Å, and lies 0.81 Å from a site of O, which in the perfect crystal has 4 neighbours at a mean 2.18 Å. A site of In, which in the perfect crystal has 6 neighbours at a mean 2.19 Å, is empty, with 1 O at 1.72 Å, 1 N at 1.78 Å and 4 O at 2.39 to 2.47 Å from its middle. The host's other largest moves are O by 0.93 Å. The largest moments, in μB, are 1.08 on N and 0.60 on O.", "nearest_atoms_Å": ["N -0.25 -0.22 0.83", "O 0.67 0.60 0.80", "O -1.07 -1.33 -2.07", "O 1.57 1.78 -2.06", "O -1.50 1.70 -1.74", "O 2.01 -1.24 -1.74"]}, "Bader_charges_and_volumes_in_HSE06": "N -0.12 e and 13.8 Å³", "elastic_dipole_eV": {"HSE06": [1.1, 3.5, 5.7, -0.1, 0.0, -4.0], "DD-r²SCAN": [0.4, 3.0, 5.5, 0.0, 0.1, -4.5], "r²SCAN": [0.1, 2.3, 4.7, -0.1, 0.0, -4.1]}, "relaxation_volume_Å3": {"HSE06": 3.2, "DD-r²SCAN": 2.6, "r²SCAN": 2.2}, "slopes_of_the_formation_energy": {"meV_per_%_of_biaxial_strain": {"(0 0 1)": {"HSE06": 11, "DD-r²SCAN": 21, "r²SCAN": 23}, "(0 1 0)": {"HSE06": -34, "DD-r²SCAN": -29, "r²SCAN": -25}, "(1 0 0)": {"HSE06": -81, "DD-r²SCAN": -80, "r²SCAN": -69}}, "meV_per_%_of_strain_under_uniaxial_stress": {"[1 1 0]": {"HSE06": 57, "DD-r²SCAN": 67, "r²SCAN": 61}, "[1 -1 0]": {"HSE06": -50, "DD-r²SCAN": -52, "r²SCAN": -46}, "[1 0 -1], [1 0 1]": {"HSE06": -11, "DD-r²SCAN": -10, "r²SCAN": -8}, "[0 1 -1]": {"HSE06": -29, "DD-r²SCAN": -27, "r²SCAN": -25}, "[0 1 1]": {"HSE06": -26, "DD-r²SCAN": -28, "r²SCAN": -22}}}}], "levels": [{"transition": "(+4/+2)", "notes": ["These charges' lowest forms are different centres, on unlike sites, along unlike axes or with their parts exchanged. So this level and its shifts hold only if the defect can move from one to the other."], "above_the_valence_band_eV": {"HSE06": 0.99, "DD-r²SCAN": 1.28, "r²SCAN": 0.15}, "growth_of_its_distance_from_the_valence_band_meV_per_GPa": {"HSE06": -28, "DD-r²SCAN": -26, "r²SCAN": -29}, "growth_of_its_distance_from_the_conduction_band_meV_per_GPa": {"HSE06": 65, "DD-r²SCAN": 62, "r²SCAN": 62}}, {"transition": "(+2/0)", "notes": ["These charges' lowest forms are different centres, on unlike sites, along unlike axes or with their parts exchanged. So this level and its shifts hold only if the defect can move from one to the other."], "above_the_valence_band_eV": {"HSE06": 2.38, "DD-r²SCAN": 2.67, "r²SCAN": 1.54}, "growth_of_its_distance_from_the_valence_band_meV_per_GPa": {"HSE06": -4, "DD-r²SCAN": -3, "r²SCAN": -5}, "growth_of_its_distance_from_the_conduction_band_meV_per_GPa": {"HSE06": 41, "DD-r²SCAN": 39, "r²SCAN": 39}}], "agreement_of_the_methods": "Each of the defect's volumes and slopes has 3 methods. Of the 32 that aren't close to zero, they agree on every sign, and their range is a median 14% of the largest size. They agree on the order of the charges' volumes.", "series_in_HSE06": {"hydrostatic_pressure": {"volume_change_%": [-1.5, 0.0, 1.5], "pressure_GPa": [2.66, 0.0, -2.47], "band_gap_eV": [2.734, 2.637, 2.543], "charge_+4": {"change_in_formation_energy_meV": [199, 0, -222], "the_same_at_the_conduction_band_meV": [585, 0, -600], "mean_distance_from_N_to_its_3_nearest_O_Å": [1.24, 1.241, 1.241], "mean_distance_from_an_empty_site_of_In_to_its_neighbours_less_any_that_has_left_its_site_Å": [1.885, 1.907, 1.931]}, "charge_+2": {"change_in_formation_energy_meV": [61, 0, -80], "the_same_at_the_conduction_band_meV": [254, 0, -269], "mean_distance_from_N_to_its_2_nearest_O_Å": [1.243, 1.244, 1.244], "mean_distance_from_an_empty_site_of_In_to_its_neighbours_less_any_that_has_left_its_site_Å": [2.113, 2.137, 2.161]}, "charge_0": {"change_in_formation_energy_meV": [42, 0, -60], "mean_distance_from_N_to_its_1_nearest_O_Å": [1.232, 1.231, 1.23], "mean_distance_from_an_empty_site_of_In_to_its_neighbours_Å": [2.176, 2.202, 2.228]}, "(+4/+2)_between_different_centres_above_the_valence_band_eV": [0.922, 0.991, 1.061], "(+2/0)_between_different_centres_above_the_valence_band_eV": [2.371, 2.381, 2.391]}, "biaxial_strain_on_(0 0 1)_unless_another_is_named": {"strain_%": [-2.0, -1.0, 0.0, 1.0, 2.0], "stress_GPa": [-5.54, -2.7, 0.0, 2.56, 4.99], "volume_change_per_unit_strain": 1.02, "band_gap_eV": [2.72, 2.685, 2.637, 2.558, 2.467], "rise_of_the_valence_top_beyond_its_mean_slope_meV": [38, 15, 0, 13, 33], "charge_+4": {"plane": ["(0 1 0)", "(0 1 0)", null, "(1 0 0)", "(1 0 0)"], "change_in_formation_energy_meV": [221, 126, 0, -152, -318], "the_same_at_the_conduction_band_meV": [551, 316, 0, -470, -1000], "mean_distance_from_N_to_its_3_nearest_O_Å": [1.24, 1.24, 1.241, 1.241, 1.241], "mean_distance_from_an_empty_site_of_In_to_its_neighbours_less_any_that_has_left_its_site_Å": [1.871, 1.889, 1.907, 1.927, 1.947]}, "charge_+2": {"plane": ["(0 0 1)", "(0 0 1)", null, "(1 0 0)", "(1 0 0)"], "change_in_formation_energy_meV": [74, 51, 0, -54, -130], "the_same_at_the_conduction_band_meV": [239, 146, 0, -213, -471], "mean_distance_from_N_to_its_2_nearest_O_Å": [1.244, 1.244, 1.244, 1.244, 1.245], "mean_distance_from_an_empty_site_of_In_to_its_neighbours_less_any_that_has_left_its_site_Å": [2.111, 2.124, 2.137, 2.156, 2.175]}, "charge_0": {"plane": ["(0 0 1)", "(0 0 1)", null, "(1 0 0)", "(1 0 0)"], "change_in_formation_energy_meV": [-78, -25, 0, -98, -228], "mean_distance_from_N_to_its_1_nearest_O_Å": [1.233, 1.232, 1.231, 1.231, 1.231], "mean_distance_from_an_empty_site_of_In_to_its_neighbours_Å": [2.192, 2.197, 2.202, 2.227, 2.252]}, "(+4/+2)_between_different_centres_above_the_valence_band_eV": [0.917, 0.953, 0.991, 1.04, 1.085], "(+2/0)_between_different_centres_above_the_valence_band_eV": [2.305, 2.343, 2.381, 2.359, 2.332]}, "uniaxial_stress_along_[1 1 0]_unless_another_is_named": {"strain_%": [-1.0, 0.0, 1.0], "stress_GPa": [-1.81, 0.0, 1.74], "volume_change_per_unit_strain": 0.35, "band_gap_eV": [2.654, 2.637, 2.612], "rise_of_the_valence_top_beyond_its_mean_slope_meV": [5, 0, 3], "charge_+4": {"direction": ["[1 0 1]", null, "[0 1 -1]"], "change_in_formation_energy_meV": [6, 0, -105], "the_same_at_the_conduction_band_meV": [72, 0, -207], "mean_distance_from_N_to_its_3_nearest_O_Å": [1.241, 1.241, 1.241], "mean_distance_from_an_empty_site_of_In_to_its_neighbours_less_any_that_has_left_its_site_Å": [1.901, 1.907, 1.913]}, "charge_+2": {"direction": ["[1 1 0]", null, "[0 1 1]"], "change_in_formation_energy_meV": [2, 0, -39], "the_same_at_the_conduction_band_meV": [35, 0, -90], "mean_distance_from_N_to_its_2_nearest_O_Å": [1.244, 1.244, 1.244], "mean_distance_from_an_empty_site_of_In_to_its_neighbours_less_any_that_has_left_its_site_Å": [2.131, 2.137, 2.142]}, "charge_0": {"direction": ["[1 1 0]", null, "[1 -1 0]"], "change_in_formation_energy_meV": [-62, 0, -53], "mean_distance_from_N_to_its_1_nearest_O_Å": [1.232, 1.231, 1.231], "mean_distance_from_an_empty_site_of_In_to_its_neighbours_Å": [2.201, 2.202, 2.204]}, "(+4/+2)_between_different_centres_above_the_valence_band_eV": [0.989, 0.991, 1.024], "(+2/0)_between_different_centres_above_the_valence_band_eV": [2.349, 2.381, 2.374]}}, "run_times": ["HSE06 relaxation and search for lower states of the perfect supercell, in the DFT code (160 atoms): 33 s on one H200.", "HSE06 relaxation and search for lower states, in the DFT code, 3 runs (159 atoms): 44 to 50 s each on one H200.", "HSE06 relaxations and searches for lower states under strain of the perfect supercell, in the DFT code (160 atoms): 53 s on one H100.", "HSE06 relaxations and searches for lower states under strain of the perfect supercell, in the DFT code, 8 runs (160 atoms): 51 to 116 s each on one H200.", "HSE06 relaxations and searches for lower states under strain, in the DFT code, 3 runs (159 atoms): 216 to 243 s each on one H200.", "DD-r²SCAN relaxation and search for lower states of the perfect supercell, in the DFT code (160 atoms): 50 s on one H100.", "DD-r²SCAN relaxation and search for lower states, in the DFT code, 3 runs (159 atoms): 47 to 62 s each on one H200.", "r²SCAN relaxation and search for lower states of the perfect supercell, in the DFT code (160 atoms): 91 s on 16 vCPUs (AMD EPYC).", "r²SCAN relaxation and search for lower states, in the DFT code, 3 runs (159 atoms): 140 to 289 s each on 16 vCPUs (AMD EPYC)."]}